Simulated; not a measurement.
{"formula": "Sc3Te4", "space_group": "Pbam", "property": "plasma frequency and Fermi velocity", "method": {"name": "r²SCAN+rVV10", "program": "The DFT code and BoltzTraP2 26.3.1", "known_error": "In our tests on 28 metals, its plasma frequencies missed the measured ones by 13% in the median and were mostly too high, most of all in the magnets Fe and FeSn, at 1.7 and 2.6 times the measured."}, "notes": ["BoltzTraP2 interpolated the bands from 264 irreducible k-points. The sums over the Fermi surface are at 300 K, without spin–orbit coupling. The plasma frequency is Drude's, unscreened. All electrons are taken to have one mean free path λ, which isn't calculated. Correlations that make electrons heavier are left out."], "structure": {"cell": {"a": 6.763, "b": 14.269, "c": 4.129}, "sites": [["Sc", "2a", 0, 0, 0], ["Sc", "4h", 0.0137, 0.2471, 0.5], ["Te", "4g", 0.2337, 0.6626, 0], ["Te", "4h", 0.2444, 0.9162, 0.5]], "relaxed_in": "r²SCAN+rVV10", "starting_structure": "a guess, made by putting other elements into another crystal's structure, and relaxing or resizing it with learned potentials"}, "values": {"plasma_frequency_eV": 2.09, "rms_fermi_velocity_1e5_m_per_s": 3.71, "resistivity_times_mean_free_path_1e-16_ohm_m2": 43.3, "lowest_plasma_frequency_eV": 1.69, "highest_plasma_frequency_eV": 2.69, "resistivity_times_mean_free_path_along_best_axis_1e-16_ohm_m2": 25.9, "resistivity_times_mean_free_path_along_worst_axis_1e-16_ohm_m2": 70.0}, "ground_state": {"method": "r²SCAN+rVV10", "program": "dft", "energy_above_hull_meV_per_atom": 0, "magnetic_order": "none"}, "notes_on_the_results": {"notes": ["The plasma frequency is 2.69 eV along a, 1.72 along b and 1.69 along c, with a root mean square of 2.09.", "The resistivity times λ is 25.9 × 10⁻¹⁶ Ω m² along a, 61.0 along b and 70.0 along c, with a harmonic mean of 43.3."]}, "run_times": {"this_property": ["r²SCAN+rVV10 single point with band energies, 5 runs (14 atoms, 112 k-points): from 13 s (bands at 50 k-points) to 40 s (bands at 320 k-points) on 16 vCPUs (AMD EPYC), summing to 2.1 min.", "BoltzTraP2, band interpolation and Boltzmann transport, 3 runs (14 atoms, 4 bands): from 2 s (50 irreducible k-points) to 3 s (264 irreducible k-points) on 4 vCPUs (AMD EPYC), summing to 8 s.", "Together these used 35 vCPU-minutes."]}}